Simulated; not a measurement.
{"formula": "MgTa2(P2O7)3", "space_group": "P2_1/c", "property": "orbital make-up of the electronic states", "method": {"name": "r²SCAN, with Löwdin's projections of the states", "program": "our DFT code", "known_error": "In our tests on 61 crystals, our DFT code and VASP agreed within 0.05 eV on a centre and 1 point on a share nine times in ten, but another choice of orbitals often changes a share by 10 to 60% of itself, and typically moves a centre by 0.1 eV, or by 0.3 for an early metal's d and 0.7 for a metal's p."}, "notes": ["Our DFT code projects the states on free atoms' orbitals, made orthogonal by Löwdin's method, and our own script averages over energy, so counts and shares are approximate.", "A shell's centre is the mean energy of the middle 80% of its filled states, over all its element's atoms, and its marks are the means around their 10% and 90% points. Its count includes its share of the bonds, so a formally empty shell has one too.", "What a shell has below the lowest energy that is counted, as in the 2s bands of N, O and F, is left out, so its count can be short.", "Energies are from the valence-band top, and states are counted down to −12 eV. A shell may have gaps between its marks, so its centre is a mean and needn't be a level. Weight in a distant band can pull a mark far out, and the centre too.", "The shares of the highest filled and the lowest empty state are means over any states that are degenerate with them. Those within 0.3 eV can differ, since a flatter band nearby can outweigh that state.", "The rest of the states lies in shells that aren't named, such as most elements' outer s, or in no orbital, as between the atoms. Most metals' empty p shells aren't projected on, so their neighbours' counts and shares take in part of that weight.", "These states are calculated without spin–orbit coupling, which would split Ta 5d.", "The remaining notes are on the crystal's structure and ground state.", "In a wide-gap oxide of Ti, V, Nb, Ta, Mo or W, the gap in r²SCAN is typically 0 to 15% below the measured edge of absorption, by our tests.", "With spin–orbit coupling a gap in r²SCAN is usually too narrow, so it needn't be nearer the real one than the gap without."], "caution": "The crystal's structure or ground state is in some doubt; see the notes after the results.", "structure": {"cell": {"a": 6.541, "b": 7.945, "c": 16.662, "beta": 112.23}, "sites": [["Mg", "2a", 0, 0, 0], ["Ta", "4e", 0.2964, 0.0217, 0.3333], ["P", "4e", 0.1782, 0.6036, 0.3384], ["P", "4e", 0.2053, 0.1165, 0.5181], ["P", "4e", 0.4479, 0.6076, 0.6649], ["O", "2c", 0, 0, 0.5], ["O", "4e", -0.0048, 0.0756, 0.2544], ["O", "4e", 0.135, 0.5056, 0.405], ["O", "4e", 0.168, 0.2155, 0.0466], ["O", "4e", 0.2025, 0.7048, 0.8542], ["O", "4e", 0.2403, 0.1117, 0.4316], ["O", "4e", 0.2705, 0.6317, 0.5795], ["O", "4e", 0.3653, 0.5753, 0.7386], ["O", "4e", 0.3882, 0.2441, 0.3072], ["O", "4e", 0.4062, 0.5554, 0.3305], ["O", "4e", 0.3989, 0.0232, 0.5866]], "relaxed_in": "r²SCAN", "starting_structure": "a guess, made by putting other elements into another crystal's structure, and relaxing or resizing it with learned potentials"}, "values": {"filled_shells": {"Ta 5d": {"electrons_per_atom": 2.3, "centre_eV": -4.95, "lower_mark_eV": -8.3, "upper_mark_eV": -2.1}, "P 3p": {"electrons_per_atom": 1.1, "centre_eV": -5.46, "lower_mark_eV": -9.4, "upper_mark_eV": -1.8}, "O 2p": {"electrons_per_atom": 5.0, "centre_eV": -3.01, "lower_mark_eV": -7.2, "upper_mark_eV": -0.5}}, "shares_within_0.3_eV_of_the_valence_band_top_percent": {"O 2p": 97, "P 3p": 1, "the rest": 2}, "shares_within_0.3_eV_of_the_conduction_band_bottom_percent": {"Ta 5d": 70, "O 2p": 18, "P 3p": 5, "the rest": 7}, "shares_of_the_highest_filled_state_percent": {"O 2p": 97, "P 3p": 1, "the rest": 1}, "shares_of_the_lowest_empty_state_percent": {"Ta 5d": 70, "O 2p": 16, "P 3p": 7, "the rest": 7}}, "ground_state": {"method": "r²SCAN", "program": "our DFT code", "energy_above_hull_meV_per_atom": 0, "magnetic_order": "none"}, "notes_on_the_results": {"notes": ["The remaining notes are on the crystal's structure and ground state.", "The ground state's band edges weren't searched for again with spin–orbit coupling, so its gap with that may be too wide."]}, "run_times": {"this_property": ["Our DFT code, r²SCAN single point with density of states (60 atoms, 48 k-points, 252-point k-mesh for the density of states): 2.7 min on 16 vCPUs (AMD EPYC)."]}}